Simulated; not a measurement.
{"reaction": "Ru(cod)(CO)3 + O → Ru(cyclo[CH2CH2CHCHCH2CHCHCH])(CO)3 + OH", "what": "Abstraction in the gas: O takes H from C.", "abbreviations": {"cod": "1,5-cyclooctadiene, C8H12"}, "about": "One reaction of two uncharged molecules in the gas. The first is a precursor for atomic layer or chemical vapour deposition, a fragment of one or the product of its earlier exchanges, and the other a co-reactant, etchant, by-product or radical that it may meet. Such reactions run where doses overlap, and are only analogues of those on a surface. The reaction was listed by rule, so the same pair may react faster in another way, and its molecules may never have been made. Each is taken as a monomer, though some, such as BH3 and many of Al's, dimerise. Formulas show which atoms are joined, and no multiple bonds.", "method": {"program": "PySCF 2.15.1, in Gaussian basis sets with density fitting. Elements beyond Kr have scalar-relativistic core potentials, and lighter ones no relativity.", "search": "The learned potential OrbMol-v2 searched each molecule's shapes, conformers and spins. It sought the path from random guesses with the bonds half made, and by drawing the free molecules together, and followed each saddle down on both sides. Isomers of one complex are taken to interconvert freely.", "structures": "The lowest few forms of each molecule and the lowest path's saddles were relaxed in ωB97X-D3(BJ), in def2-TZVP with def2-SVP on C and H. So were that path's intermediates, and the reactants' complex and the deepest one where the potential binds them by over 34 kJ/mol, in one whole spin. That functional also gave the harmonic vibrations (by finite differences), the dipoles, the Mayer bond orders and the Hirshfeld charges, whose free atoms are spherical, spin-restricted Hartree–Fock ones.", "energies": "Single points on those structures in def2-TZVPD, with no counterpoise correction. ωB97M-V is the main method, and each molecule has the spin that is lowest in it. Open shells are unrestricted, and so is a singlet saddle, pair's complex or molecule with a partly filled d shell, where ωB97X-D3(BJ) finds that lower. Those states were tested for stability only in that functional, from which the others start. The d⁰ molecules of Cr, Ru and Os were tested too, unless a doubt says otherwise, but are taken as open shells only where all four functionals prefer that by 8 kJ/mol or more, since exact exchange favours it. Other singlet molecules are restricted and untested. r²SCAN has no exact exchange, and usually puts barriers too low. Spin–orbit coupling is left out, but for the levels of free O, OH and halogen atoms, which are from separate first-order PBE0 runs in our DFT code.", "thermal_terms": "Ideal gases at 1 bar, of rigid rotors with unscaled harmonic vibrations, each in one conformer. The entropy of modes under about 100 cm⁻¹ is damped by Grimme's formula. All the methods share these terms.", "rates": "Transition-state theory from the free reactants over each saddle, with Eckart's tunnelling. That is in series with their meeting, as hard spheres 5 Å across, and with the products' parting, by detailed balance with such a meeting (or for a single product, with its falling apart at kT/h). They're forward rates, in the limit of high pressure, with any complex in a steady state. An error of 10 kJ/mol changes one eightfold at 300 °C. The shared entropies' error can be tenfold too, and isn't in the spread."}, "known_errors": ["Against measurements on small molecules, ωB97M-V missed three of our five marks. Its reaction enthalpies are off by 7 kJ/mol on average (8%) in 27 cases with no transition metal, which passed, and by 20 (24%) in 14 with one, which missed. Its 16 rates of abstraction are off threefold on average, which passed. Its 12 other rates are off twentyfold, and their changes between like cases by 106%, which missed. The worst are its only two of transition metals: Ti(NMe2)4 with NH3 is ten million times too slow, for no known reason, and Fe(CO)4 with H2, which changes spin, 20,000 times too fast. Its 20 activation energies are off by 7 kJ/mol (42%), which missed. In that order CCSD(T), which lacks that Ti case, is off by 6%, 16%, elevenfold, eightfold and 21%. Four more cases have no calculated rate. Nearly all the rates are of silanes and germanes, and none is of Mo, W, Ru, Rh or Ir, nor of an exchange between centres, a silylation, an addition to an oxo or a transfer of O.", "In 47 random cases with a rate, most of them small, a separate search from other random starts gave one over ten times higher in 1 (2%), by 300,000 times, and over ten times lower in 2.", "DFT refines only the potential's lowest saddle for a stage, unless that fails. "], "molecules": {"Ru(cod)(CO)3": {"spin": "singlet", "reacting_bonds": ["C–H 1.10 Å, order 0.94"], "charges_e": ["Ru +0.27", "C -0.07"], "dipole_D": 3.05, "symmetry_number": 1}, "O": {"spin": "triplet", "dipole_D": 0.0, "symmetry_number": 1}, "Ru(cyclo[CH2CH2CHCHCH2CHCHCH])(CO)3": {"spin": "doublet", "charges_e": ["Ru +0.29"], "dipole_D": 2.58, "symmetry_number": 1}, "OH": {"spin": "doublet", "reacting_bonds": ["O–H 0.98 Å, order 0.99"], "charges_e": ["O -0.17"], "dipole_D": 1.75, "symmetry_number": 1}}, "reaction_enthalpy_at_298_K_kJ_mol": {"ωB97M-V": -77.0, "PW6B95-D3(BJ)": -83.3, "PBE0-D3(BJ)": -79.8, "r²SCAN-D4": -98.3, "range": "21.3 kJ/mol, 25% of their mean size", "signs": "agree"}, "of_which_zero_point_kJ_mol": -14.3, "reaction_entropy_at_298_K_J_mol_K": 31.6, "ωB97M-V_reaction_free_energy_at_1_bar_kJ_mol": {"100 °C": -88.8, "200 °C": -92.0, "300 °C": -95.4, "400 °C": -98.7}, "paths": [{"whole_spin": "triplet", "tries": 176, "path": "The lowest found. A lower one may exist.", "stages": [{"saddle_between": "the reactants' complex and the products' complex, by descents on the potential, whose saddle is like this one", "imaginary_mode_cm-1": "1860i", "enthalpy_over_the_free_reactants_at_298_K_kJ_mol": {"ωB97M-V": -84.3, "PW6B95-D3(BJ)": -106.0, "PBE0-D3(BJ)": -97.8, "r²SCAN-D4": -133.1, "range": "48.8 kJ/mol, 46% of their mean size", "signs": "agree"}, "of_which_zero_point_kJ_mol": -15.5, "entropy_at_298_K_J_mol_K": -110.9, "parting": ["C–H 1.28 Å, order 0.57"], "forming": ["O–H 1.23 Å, order 0.43"], "other_bonds_between_the_two": ["Ru–O 2.04 Å, order 0.73"], "charge_on_the_first_reactants_atoms_e": 0.36, "spin_on_them": 1.39, "structure_Å": "Ru 0.00 0.00 0.00; C -0.27 -2.77 1.26; H 0.80 -2.96 1.23; C -0.69 -1.89 2.18; H 0.07 -1.50 2.86; C -2.09 -1.39 2.46; H -2.02 -0.38 2.88; H -2.54 -2.00 3.27; C -3.06 -1.38 1.27; H -3.96 -0.84 1.58; H -3.39 -2.41 1.05; C -2.57 -0.75 -0.02; H -2.99 0.24 -0.25; C -1.90 -1.35 -1.04; H -1.87 -0.81 -1.99; C -1.21 -2.67 -1.08; H -1.48 -3.26 -1.97; H -0.03 -2.28 -1.35; C -1.08 -3.49 0.20; H -0.55 -4.42 -0.05; H -2.06 -3.79 0.58; C 1.72 0.26 0.78; O 2.79 0.46 1.13; C -0.79 1.29 1.14; O -1.26 2.08 1.83; C 0.13 1.24 -1.49; O 0.40 2.03 -2.26; O 0.87 -1.47 -1.11"}], "lowest_complexes_found": [{"what": "the products' complex", "enthalpy_over_the_free_reactants_at_298_K_kJ_mol": {"ωB97M-V": -201.3, "PW6B95-D3(BJ)": -217.1, "PBE0-D3(BJ)": -205.9, "r²SCAN-D4": -239.1, "range": "37.8 kJ/mol, 18% of their mean size", "signs": "agree"}, "entropy_at_298_K_J_mol_K": -91.3, "parting": ["C–H 3.67 Å, order 0.00"], "forming": ["O–H 0.96 Å, order 0.97"], "other_bonds_between_the_two": ["Ru–O 2.03 Å, order 0.79"], "charge_on_the_first_reactants_atoms_e": 0.44, "spin_on_them": 1.95}, {"what": "the reactants' complex", "enthalpy_over_the_free_reactants_at_298_K_kJ_mol": {"ωB97M-V": -113.5, "PW6B95-D3(BJ)": -130.2, "PBE0-D3(BJ)": -114.6, "r²SCAN-D4": -143.8, "range": "30.3 kJ/mol, 24% of their mean size", "signs": "agree"}, "entropy_at_298_K_J_mol_K": -98.1, "parting": ["C–H 1.10 Å, order 0.92"], "forming": ["O–H 2.23 Å, order 0.00"], "other_bonds_between_the_two": ["Ru–O 1.94 Å, order 0.96"], "charge_on_the_first_reactants_atoms_e": 0.35, "spin_on_them": 1.09}]}], "rates": {"°C": [100, 200, 300, 400], "log10_rate_constant_cm3_per_molecule_and_s": {"ωB97M-V": [-9.2, -9.2, -9.2, -9.1], "PW6B95-D3(BJ)": [-9.2, -9.2, -9.2, -9.1], "PBE0-D3(BJ)": [-9.2, -9.2, -9.2, -9.1], "r²SCAN-D4": [-9.2, -9.2, -9.2, -9.1], "range": [0.0, 0.0, 0.0, 0.0]}, "ωB97M-V_log10_chance_per_collision": [0.0, 0.0, 0.0, 0.0], "ωB97M-V_limited_at_300_°C_by": "the reactants' meeting, so this is only a ceiling, and the need to line up can make the real rate far lower", "ωB97M-V_tunnelling_factor_at_the_highest_saddle": [1.0, 1.0, 1.0, 1.0]}, "doubts": ["Some of these results are doubtful; see the notes after them."], "notes_on_the_results": {"doubts": ["Its highest saddle lies below the free reactants in electronic energy, where transition-state theory overstates the rate. No barrier was sought on the way into the complex before it.", "At 100 °C and 1 bar a complex's free energy in ωB97M-V is 78 kJ/mol under both the free reactants' and the products'. So once collisions have cooled it the pair can be held there, and the products may come far more slowly than this rate, which counts only free reactants."]}, "run_times": ["search over shapes, conformers and spins, with the learned potential OrbMol-v2, 2 runs (26 to 27 atoms): 126 to 179 s each on 16 vCPUs (AMD EPYC).", "ωB97X-D3(BJ) relaxations and vibrations, and single points in four functionals, in PySCF, 2 runs (26 to 27 atoms): 4,541 to 7,432 s each on 16 vCPUs (AMD EPYC).", "ωB97X-D3(BJ) relaxations and vibrations, and single points in four functionals, in PySCF, 2 runs (1 to 2 atoms): 5 to 7 s each on 4 vCPUs (AMD EPYC).", "search over shapes, conformers and spins, with the learned potential OrbMol-v2 (2 atoms): 9 s on 4 vCPUs (Intel Xeon).", "search for a reaction's path, with the learned potential OrbMol-v2, 2 runs (28 atoms): 2,164 to 2,253 s each on 16 vCPUs (AMD EPYC).", "ωB97X-D3(BJ) saddle search and vibrations, and single points in four functionals, in PySCF (28 atoms): 7,644 s on 16 vCPUs (AMD EPYC).", "ωB97X-D3(BJ) relaxation of a complex, its vibrations, and single points in four functionals, in PySCF, 2 runs (28 atoms): 11,375 to 18,571 s each on 16 vCPUs (AMD EPYC)."]}